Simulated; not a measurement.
{"material": "Fd-3m MgAl₂O₄(110) on P-4m2 AlInAs₂(112) [zincblende (110)]", "family": "junctions of semiconductors and insulators", "design": {"substrate": "AlInAs2", "film": "MgAl2O4", "fit": 1}, "method": "One abrupt interface between two stoichiometric slabs in vacuum, at 0 K, with the film strained to the substrate. Indices are on the axes of each space group's standard setting. Each crystal was relaxed beforehand in r²SCAN+rVV10 in VASP. The learned potential PET-MAD ranked its faces and endings, and with D3 chose the arrangement, and but for magnetic metals and some other magnets set the film's thinning and inner displacements and each slab's far face, which DFT holds as they are. r²SCAN+rVV10 in our DFT code (PAW, 480 eV, dipole correction) relaxed up to 6 Å on each side of the interface, and the same atoms of each slab alone, for up to three pairs of endings. The values are those of the pair with the highest work of separation less the cost of its two cuts, which is the potential's less what the bare slabs gain in DFT. Band edges are those of the unstrained bulk crystals in HSE06, plus any spin–orbit shift from r²SCAN in VASP, lined up by the atoms' potentials in each slab's middle, and followed to the interface along any field there.", "check_against_measurements": {"summary": "The valence offsets were compared with published measurements on 103 pairs, whatever face was measured, and the conduction offsets on 40, many of them derived from measured gaps. They were 0.91 and 0.93 eV off (root mean square). Half of the valence offsets were within 0.38 eV, but 19 missed by over 1 eV, and the worst by 3.9 eV. Sorted afterwards, those with a face that is said to be made neutral by a partly filled plane, or with a warning of a field, did no better than predicting no change, and those with a gap of over 6 eV were about 1.2 eV off. The work and the dipole are unchecked. About a fifth of the library was added after this comparison: most of its magnets, ordered alloys and semimetals, every crystal of over 24 atoms, and those with Pr, Nd or a noble gas.", "properties": {"valence offset": {"bar": "missed, with a mean error in a change of 0.92 eV, against a bar of 0.35 and 1.76 for predicting no change", "least_change_taken_as_resolved": "0.95 eV"}, "conduction offset": {"bar": "missed, with a mean error in a change of 0.70 eV, against a bar of 0.35 and 1.42 for predicting no change", "least_change_taken_as_resolved": "0.95 eV"}}}, "known_limit": "Our DFT code often warns that a k-mesh, which is shifted off Γ, lacks the crystal's symmetry. For 107 bulk crystals with that warning, the HSE06 gaps were within 0.1 eV of VASP's. Its effect on the slabs is untested.", "warnings": ["AlInAs₂ is a small ordered cell, which stands for a crystal whose mixed atoms are usually disordered. Its gap and band edges may differ from a random one's by a few tenths of an eV.", "Nothing tests how far the two crystals would react in time, or whether this interface could be grown. Other faces, endings or oxygen contents can give very different values."], "caution": "Some of these results are doubtful; see the notes after them.", "substrate": {"formula": "AlInAs2", "space_group": "P-4m2", "lattice_lengths_A": [4.14, 4.14, 5.898], "face": "(112)", "cells_in_the_ending": 1, "outer_planes_before_relaxing": "AlInAs₂, AlInAs₂ at 2.2 Å", "on_the_relaxed_bare_face": "each element's outermost atom lies at a depth of 0.0 Å for As, 0.7 Å for In and 0.8 Å for Al", "hse06_gap_eV": 1.4, "r2scan_rvv10_gap_without_spin_orbit_coupling_eV": 1.22, "spin_orbit_coupling_included": true, "bare_ionisation_energy_eV": 5.35, "bare_electron_affinity_eV": 3.95}, "film": {"formula": "MgAl2O4", "space_group": "Fd-3m", "lattice_lengths_A": [8.062, 8.062, 8.062], "face": "(110)", "cells_in_the_ending": 1, "outer_planes_before_relaxing": "AlO, O at 0.3 Å, Mg₂Al₂O₄ at 1.6 Å, Al₂O₂ at 2.9 Å (the cut goes through a plane of Al₂O₂, and leaves it partly filled, with AlO)", "on_the_relaxed_bare_face": "each element's outermost atom lies at a depth of 0.0 Å for O, 0.4 Å for Al and 1.3 Å for Mg", "note": "The lattice lengths are the unstrained crystal's, and the bare levels the strained film's.", "hse06_gap_eV": 7.27, "r2scan_rvv10_gap_without_spin_orbit_coupling_eV": 6.22, "spin_orbit_coupling_included": false, "bare_ionisation_energy_eV": 8.62, "bare_electron_affinity_eV": 1.35}, "fit": "1 cell of MgAl₂O₄(110) on 1 of AlInAs₂(112), with [1-10] along [1-10], in 48.7 Å² and 142 atoms; the film is strained by +3.1% and +2.7% in the plane and −1.4% along its normal", "values": {"valence_offset_eV": -3.82, "conduction_offset_eV": 2.05, "work_of_separation_J_per_m2": 1.39, "shortest_distance_across_A": 1.8, "interface_dipole_eV": -0.55, "alignment": "straddling (type I), with the lower conduction edge in AlInAs₂ and the higher valence edge in AlInAs₂"}, "standard_errors": {}, "definitions": {"valence_offset_eV": "The film's valence edge less the substrate's.", "conduction_offset_eV": "The film's conduction edge less the substrate's.", "work_of_separation_J_per_m2": "The energy to part the interface into two relaxed slabs, with the film still strained.", "shortest_distance_across_A": "The shortest distance between an atom of the substrate and one of the film.", "interface_dipole_eV": "How far joining raises the film's levels against the substrate's, from where a common vacuum level puts them."}, "search": ["the learned potential PET-MAD, with D3's dispersion, relaxed 32 placings, and has a work of separation of 1.35 J/m² for this one", "AlInAs₂ ends, before relaxing and in one cell of its face, in AlInAs₂, AlInAs₂ at 2.2 Å", "MgAl₂O₄ ends, before relaxing and in one cell of its face, in AlO, O at 0.3 Å, Mg₂Al₂O₄ at 1.6 Å, Al₂O₂ at 2.9 Å (the cut goes through a plane of Al₂O₂, and leaves it partly filled, with AlO)", "AlInAs₂'s indices are on its ordered cell's axes, and its (112) is the (110) face of its parent zincblende"], "other_endings": [], "bonding": "shortest distance across 1.80 Å (O–Al, the film's atom first); contacts within 1.17 times their covalent radii and 0.7 Å of both atoms' shortest: O–Al 2.1 per nm² at 1.80 Å, O–In 2.1 per nm² at 2.30 Å, Al–As 2.1 per nm² at 2.75 Å, Mg–As 2.1 per nm² at 2.92 Å", "structure": {"cell_A": [[5.855, 0.0, 0.0], [0.0, 8.311, 0.0], [0.0, 0.0, 56.0]], "symbols": "As In Al As As In Al As As In Al As As In Al As As In Al As As In Al As As In Al As As In Al As As In Al As As In Al As As In Al As O Al O Mg Mg Al Al O O O O O O Al Al O O Mg Mg Al Al O O O O O O Al Al O O Mg Mg Al Al O O O O O O Al Al O O Mg Mg Al Al O O O O O O Al Al O O Mg Mg Al Al O O O O O O Al Al O O Mg Mg Al Al O O O O O O Al Al O O Mg Mg Al Al O O O O O Al O", "substrate_atoms": 44, "positions_from_the_learned_potential_A": [[4.31, 1.82, 6.81], [5.43, 4.05, 7.57], [5.42, 8.14, 7.61], [4.11, 6.2, 6.98], [1.46, 8.08, 9.13], [2.95, 1.93, 9.08], [2.93, 6.1, 9.14], [1.48, 4.1, 9.32], [4.37, 6.02, 11.17], [5.83, 8.2, 11.31], [5.84, 4.03, 11.3], [4.35, 2.05, 11.34], [1.46, 3.96, 13.26], [2.93, 6.12, 13.35], [2.93, 1.97, 13.35], [1.46, 8.29, 13.44], [4.39, 1.9, 15.34], [5.85, 4.06, 15.43], [0.0, 8.22, 15.43], [4.39, 6.23, 15.52], [1.46, 8.14, 17.42], [2.93, 2.0, 17.51], [2.93, 6.16, 17.51], [1.46, 4.17, 17.6], [4.39, 6.08, 19.5], [0.0, 8.25, 19.59], [5.85, 4.09, 19.59], [4.39, 2.11, 19.68], [1.46, 4.02, 21.58], [2.93, 6.19, 21.66], [2.93, 2.03, 21.66], [1.46, 0.04, 21.75], [4.39, 1.95, 23.65], [5.83, 4.13, 23.72], [0.01, 8.28, 23.75], [4.38, 6.31, 23.83], [1.47, 8.19, 25.74], [2.91, 2.08, 25.82], [2.96, 6.19, 25.86], [1.46, 4.24, 25.85], [4.07, 6.03, 28.01], [5.54, 8.13, 27.65], [5.73, 4.27, 27.73], [4.32, 2.2, 28.03], [0.82, 3.89, 49.19], [0.8, 2.26, 48.75], [0.8, 0.43, 48.82], [0.8, 5.38, 47.9], [3.72, 3.21, 47.56], [5.34, 0.1, 47.49], [2.12, 0.1, 47.48], [2.17, 2.07, 47.56], [2.3, 6.64, 47.56], [5.28, 2.08, 47.57], [5.15, 6.64, 47.57], [0.8, 0.39, 46.22], [3.73, 0.14, 46.54], [3.73, 6.39, 46.41], [0.8, 2.32, 46.13], [0.8, 4.22, 46.13], [3.73, 4.49, 46.15], [3.73, 1.26, 44.86], [0.8, 7.36, 44.8], [2.26, 4.4, 44.85], [5.19, 4.4, 44.85], [5.01, 6.3, 44.84], [5.33, 2.44, 44.82], [2.44, 6.3, 44.83], [2.12, 2.43, 44.81], [3.73, 4.49, 43.58], [0.8, 4.24, 43.58], [0.8, 2.29, 43.44], [3.73, 6.44, 43.44], [3.73, 0.08, 43.3], [0.8, 0.34, 43.3], [0.8, 5.44, 42.04], [3.73, 3.3, 42.04], [5.19, 0.21, 42.04], [2.26, 0.21, 42.04], [2.1, 2.15, 42.04], [2.42, 6.58, 42.04], [5.35, 2.15, 42.04], [5.03, 6.58, 42.04], [0.8, 0.34, 40.77], [3.73, 0.09, 40.77], [3.73, 6.44, 40.63], [0.8, 2.29, 40.63], [0.8, 4.24, 40.49], [3.73, 4.49, 40.49], [3.73, 1.28, 39.23], [0.8, 7.45, 39.23], [2.26, 4.37, 39.23], [5.19, 4.37, 39.23], [5.03, 6.31, 39.23], [5.35, 2.42, 39.23], [2.42, 6.31, 39.23], [2.11, 2.43, 39.23], [3.73, 4.49, 37.96], [0.8, 4.24, 37.96], [0.8, 2.29, 37.82], [3.73, 6.44, 37.82], [3.73, 0.08, 37.69], [0.8, 0.34, 37.68], [0.8, 5.44, 36.42], [3.73, 3.3, 36.42], [5.19, 0.21, 36.42], [2.26, 0.21, 36.42], [2.1, 2.15, 36.42], [2.42, 6.58, 36.42], [5.35, 2.15, 36.42], [5.03, 6.58, 36.42], [0.8, 0.34, 35.15], [3.73, 0.09, 35.15], [3.73, 6.44, 35.01], [0.8, 2.29, 35.01], [0.8, 4.24, 34.88], [3.73, 4.49, 34.87], [3.72, 1.3, 33.62], [0.8, 7.36, 33.67], [2.26, 4.39, 33.61], [5.18, 4.39, 33.61], [5.01, 6.29, 33.62], [5.34, 2.45, 33.66], [2.44, 6.29, 33.61], [2.12, 2.45, 33.63], [3.71, 4.46, 32.25], [0.8, 4.25, 32.33], [0.79, 2.35, 32.32], [3.71, 6.36, 32.08], [3.7, 0.21, 31.94], [0.8, 0.4, 32.26], [0.8, 5.46, 30.71], [3.69, 3.19, 30.69], [5.29, 0.15, 31.06], [2.11, 0.14, 31.0], [2.06, 2.1, 30.83], [2.3, 6.68, 30.93], [5.31, 2.11, 30.98], [5.15, 6.68, 30.99], [0.73, 0.37, 29.64], [0.66, 2.26, 29.64], [0.77, 4.01, 29.28]], "relaxed_positions_A": [[4.31, 1.82, 6.81], [5.43, 4.05, 7.57], [5.42, 8.14, 7.61], [4.11, 6.2, 6.98], [1.46, 8.08, 9.13], [2.95, 1.93, 9.08], [2.93, 6.1, 9.14], [1.48, 4.1, 9.32], [4.37, 6.02, 11.17], [5.83, 8.2, 11.31], [5.84, 4.03, 11.3], [4.35, 2.05, 11.34], [1.46, 3.96, 13.26], [2.93, 6.12, 13.35], [2.93, 1.97, 13.35], [1.46, 8.29, 13.44], [4.39, 1.9, 15.34], [5.85, 4.06, 15.43], [0.0, 8.22, 15.43], [4.39, 6.23, 15.52], [1.46, 8.14, 17.42], [2.93, 2.0, 17.51], [2.93, 6.16, 17.51], [1.46, 4.17, 17.6], [4.39, 6.08, 19.5], [0.0, 8.25, 19.59], [5.85, 4.09, 19.59], [4.39, 2.11, 19.68], [1.46, 4.02, 21.58], [2.93, 6.19, 21.66], [2.93, 2.03, 21.66], [1.46, 0.04, 21.75], [4.38, 1.93, 23.66], [5.83, 4.11, 23.72], [0.01, 8.27, 23.75], [4.39, 6.29, 23.83], [1.46, 8.16, 25.76], [2.89, 2.06, 25.81], [2.97, 6.17, 25.86], [1.45, 4.23, 25.86], [4.07, 6.01, 28.03], [5.55, 8.11, 27.68], [5.73, 4.25, 27.74], [4.31, 2.17, 28.04], [0.83, 3.9, 49.21], [0.81, 2.27, 48.77], [0.81, 0.44, 48.84], [0.81, 5.39, 47.92], [3.73, 3.22, 47.58], [5.35, 0.11, 47.51], [2.12, 0.11, 47.5], [2.18, 2.08, 47.58], [2.31, 6.65, 47.58], [5.29, 2.09, 47.59], [5.16, 6.64, 47.59], [0.8, 0.39, 46.24], [3.74, 0.14, 46.56], [3.73, 6.4, 46.43], [0.8, 2.33, 46.15], [0.81, 4.23, 46.15], [3.73, 4.5, 46.17], [3.73, 1.27, 44.88], [0.81, 7.37, 44.82], [2.27, 4.41, 44.87], [5.2, 4.41, 44.87], [5.02, 6.31, 44.85], [5.34, 2.44, 44.83], [2.45, 6.31, 44.85], [2.13, 2.44, 44.83], [3.73, 4.5, 43.6], [0.81, 4.25, 43.6], [0.81, 2.3, 43.46], [3.73, 6.45, 43.46], [3.73, 0.09, 43.32], [0.81, 0.35, 43.32], [0.81, 5.45, 42.06], [3.73, 3.3, 42.06], [5.2, 0.22, 42.06], [2.27, 0.22, 42.06], [2.11, 2.16, 42.06], [2.43, 6.59, 42.06], [5.35, 2.16, 42.06], [5.04, 6.59, 42.06], [0.81, 0.35, 40.79], [3.73, 0.09, 40.79], [3.73, 6.45, 40.65], [0.81, 2.3, 40.65], [0.8, 4.25, 40.51], [3.73, 4.5, 40.51], [3.73, 1.29, 39.25], [0.8, 7.46, 39.25], [2.27, 4.38, 39.25], [5.2, 4.38, 39.25], [5.04, 6.32, 39.25], [5.36, 2.43, 39.25], [2.43, 6.32, 39.25], [2.11, 2.44, 39.25], [3.73, 4.5, 37.98], [0.81, 4.25, 37.98], [0.81, 2.3, 37.84], [3.73, 6.45, 37.84], [3.73, 0.09, 37.71], [0.81, 0.35, 37.7], [0.81, 5.45, 36.44], [3.73, 3.3, 36.44], [5.2, 0.22, 36.44], [2.27, 0.22, 36.44], [2.11, 2.16, 36.44], [2.43, 6.59, 36.44], [5.35, 2.16, 36.44], [5.04, 6.59, 36.44], [0.81, 0.35, 35.17], [3.73, 0.09, 35.17], [3.73, 6.45, 35.03], [0.81, 2.3, 35.03], [0.8, 4.25, 34.9], [3.73, 4.5, 34.89], [3.73, 1.31, 33.63], [0.8, 7.37, 33.68], [2.27, 4.4, 33.63], [5.19, 4.4, 33.63], [5.01, 6.3, 33.64], [5.35, 2.46, 33.67], [2.45, 6.3, 33.64], [2.12, 2.46, 33.65], [3.72, 4.46, 32.27], [0.81, 4.26, 32.35], [0.8, 2.35, 32.33], [3.72, 6.38, 32.09], [3.7, 0.22, 31.96], [0.81, 0.4, 32.27], [0.81, 5.46, 30.71], [3.69, 3.2, 30.71], [5.3, 0.15, 31.07], [2.13, 0.15, 31.0], [2.07, 2.11, 30.86], [2.31, 6.69, 30.95], [5.32, 2.12, 30.99], [5.16, 6.69, 31.0], [0.75, 0.38, 29.64], [0.68, 2.26, 29.66], [0.77, 4.0, 29.28]], "largest_force_eV_per_A": 0.041}, "notes_on_the_results": {"warnings": ["MgAl₂O₄'s bare levels, and so the dipole, are those of its partly filled plane, and may be far from a real surface's. So may the line-up, where the crystals hardly bond."]}, "run_times": ["structure search with the learned potential PET-MAD and D3 (142 atoms): 671 s on 16 vCPUs (AMD EPYC).", "r²SCAN+rVV10 potentials and edges of a bulk crystal in our DFT code, 2 runs (4 to 14 atoms): 4 s each on 16 vCPUs (AMD EPYC).", "HSE06 band edges of a bulk crystal in our DFT code, 2 runs (4 to 14 atoms): 7 to 11 s each on 16 vCPUs (AMD EPYC, Intel Xeon).", "r²SCAN+rVV10 relaxation of a slab in our DFT code, 3 runs (44 to 142 atoms): 58 to 361 s each on 16 vCPUs (AMD EPYC).", "r²SCAN+rVV10 single point of a slab in our DFT code, 3 runs (44 to 142 atoms): 49 to 151 s each on 16 vCPUs (AMD EPYC)."]}